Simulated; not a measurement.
{"material": "I4₁/amd Mo₂N(101) on I-42d CuInTe₂(110)", "family": "metals on semiconductors and insulators", "design": {"substrate": "CuInTe2", "film": "Mo2N", "fit": 1}, "method": "One abrupt interface between two stoichiometric slabs in vacuum, at 0 K, with the film strained to the substrate. Each crystal was relaxed beforehand in r²SCAN+rVV10 in VASP. The learned potential PET-MAD ranked its faces and endings, and with D3 chose the arrangement, and but for a ferromagnet set the film's thinning and inner displacements and each slab's far face, which DFT holds as they are. r²SCAN+rVV10 in our DFT code (PAW, 480 eV, dipole correction) relaxed up to 6 Å on each side of the interface, and the same atoms of each slab alone, for up to three pairs of endings. The values are those of the pair with the highest work of separation less what its two cuts cost in the potential. Band edges are those of the unstrained bulk crystals in HSE06, plus any spin–orbit shift from r²SCAN in VASP, lined up by the atoms' potentials in each slab's middle, and followed to the interface along any field there.", "check_against_measurements": {"summary": "The barriers were compared with published measurements on 249 pairs, whatever face was measured and with a pair's two barriers related by its measured gap, and were 0.45 eV off for electrons and 0.53 for holes (root mean square), with the largest misses on wide gaps. Their differences between two substrates under one metal beat predicting none, though for electrons only narrowly without the gaps of over 5 eV, but those between two metals on one substrate didn't: they were 0.44 eV off against 0.38, though 70% of those measured at 0.2 eV or more had the right sign. The works were compared with those of 62 pairs, mostly from liquid drops on ceramics or glass and then raised by 28% (the median by which the solid metals' calculated surface energies exceed their liquids' measured surface tensions), and were 0.76 J/m² too high on average, most of all on nitrides, SiC and diamond, and their differences were worse than predicting none (1.04 against 0.54 J/m²). The dipole is unchecked. Where two metals' barriers were calculated to differ by 0.65 eV or more, the measured difference was typically a third of that, so a ranking of metals is the calculation's, and may not hold in real contacts. The 25 electron barriers that were calculated at 0.6 eV or less, with 1.5 eV or more for holes, were 0.5 eV too low on average. About a fifth of the library was added after this comparison: most of its magnets, ordered alloys and semimetals, every crystal of over 24 atoms, and those with Pr, Nd or a noble gas. Eleven electron barriers with those metals, seven of them Cr's, were then 0.77 eV off, or 0.43 without Cr on BN, which was 2.2 eV too low. Three more were stopped unfinished.", "properties": {"electron barrier": {"bar": "missed, with an error in a change of substrate of 0.63 eV, against a bar of 0.40 and 1.31 for predicting no change", "least_change_taken_as_resolved": "0.65 eV"}, "hole barrier": {"bar": "missed, with an error in a change of substrate of 0.80 eV, against a bar of 0.40 and 1.71 for predicting no change", "least_change_taken_as_resolved": "0.8 eV"}}, "failed": {"a barrier's change between two metals on one substrate": "an error of 0.44 eV, against a bar of 0.40 and 0.38 for predicting no change", "work of separation": "an error in a change of 1.04 J/m², against a bar of 0.45 and 0.54 for predicting no change"}}, "warnings": ["Nothing tests whether the two crystals would react, or whether this interface could be grown. Other faces, endings or oxygen contents can give very different values."], "caution": "Some of these results are doubtful; see the notes after them.", "substrate": {"formula": "CuInTe2", "space_group": "I-42d", "lattice_lengths_A": [6.209, 6.209, 12.407], "face": "(110)", "cells_in_the_ending": 1, "outer_planes_before_relaxing": "CuInTe, Te at 0.3 Å, CuInTe at 2.3 Å, Te at 2.5 Å", "hse06_gap_eV": 0.83, "spin_orbit_coupling_included": true, "bare_ionisation_energy_eV": 5.0, "bare_electron_affinity_eV": 4.17}, "film": {"formula": "Mo2N", "space_group": "I4_1/amd", "lattice_lengths_A": [4.255, 4.255, 7.913], "face": "(101)", "cells_in_the_ending": 1, "outer_planes_before_relaxing": "Mo, Mo at 0.8 Å, MoN at 1.8 Å, MoN at 2.8 Å", "bare_work_function_eV": 4.22}, "fit": "3 cells of Mo₂N(101) on 1 of CuInTe₂(110), with [13-1] along [1-11], in 54.5 Å² and 116 atoms; the film is strained by −2.3% and −2.8% in the plane and +3.3% along its normal", "values": {"electron_barrier_eV": 0.62, "hole_barrier_eV": 0.21, "work_of_separation_J_per_m2": 2.8, "shortest_distance_across_A": 2.63, "interface_dipole_eV": -0.57}, "standard_errors": {"electron_barrier_eV": 0.2, "hole_barrier_eV": 0.2}, "definitions": {"electron_barrier_eV": "The substrate's conduction edge less the Fermi level.", "hole_barrier_eV": "The Fermi level less the substrate's valence edge.", "work_of_separation_J_per_m2": "The energy to part the interface into two relaxed slabs, with the film still strained.", "shortest_distance_across_A": "The shortest distance between an atom of the substrate and one of the film.", "interface_dipole_eV": "How far joining raises the film's levels against the substrate's, from where a common vacuum level puts them.", "standard_errors": "Rough allowances for tied endings, a field in a slab or charge in r²SCAN's bands. They aren't statistical, and leave out the method's own error."}, "search": ["the learned potential PET-MAD, with D3's dispersion, relaxed 48 placings of 3 pairs of endings, and has a work of separation of 2.95 J/m² for this one", "CuInTe₂ ends, before relaxing and in one cell of its face, in CuInTe, Te at 0.3 Å, CuInTe at 2.3 Å, Te at 2.5 Å", "Mo₂N ends, before relaxing and in one cell of its face, in Mo, Mo at 0.8 Å, MoN at 1.8 Å, MoN at 2.8 Å"], "other_endings": ["in the same DFT with Mo₂N ending in MoN, Mo at 1.0 Å, Mo at 1.8 Å, MoN at 2.8 Å, which ranks 0.96 J/m² behind: electron barrier 0.13 eV, hole barrier 0.71 eV, dipole −0.32 eV and work of separation 1.39 J/m²"], "bonding": "shortest distance across 2.63 Å (Mo–Cu, the film's atom first); contacts within 1.17 times their covalent radii and 0.7 Å of both atoms' shortest: Mo–Cu 5.5 per nm² at 2.63–2.76 Å, Mo–Te 22.0 per nm² at 2.78–3.15 Å, Mo–In 12.9 per nm² at 2.83–3.13 Å", "structure": {"cell_A": [[7.6, 0.0, 0.0], [-2.527, 7.167, 0.0], [0.0, 0.0, 51.2]], "symbols": "Te Cu In Te Te Cu In Te Te Cu In Te Te Cu In Te Te Cu In Te Te Cu In Te Te Cu In Te Te Cu In Te Te Cu In Te Te Cu In Te Te Cu In Te Mo N N Mo Mo Mo Mo N N Mo Mo Mo Mo N N Mo Mo Mo Mo N N Mo Mo Mo Mo N N Mo Mo Mo Mo N N Mo Mo Mo Mo N N Mo Mo Mo Mo N N Mo Mo Mo Mo N N Mo Mo Mo Mo N N Mo Mo Mo Mo N N Mo Mo Mo Mo N N Mo Mo Mo", "substrate_atoms": 44, "positions_from_the_learned_potential_A": [[-0.02, 2.8, 6.82], [2.16, 3.86, 7.63], [7.07, 0.18, 7.64], [2.29, 6.18, 6.71], [3.76, 2.51, 9.04], [1.48, 7.07, 8.97], [-1.27, 3.65, 9.17], [-1.06, 6.42, 9.34], [2.63, 6.36, 11.19], [-2.52, 7.16, 11.33], [2.54, 3.55, 11.34], [-0.08, 2.56, 11.49], [-1.35, 6.15, 13.39], [6.34, 3.58, 13.54], [3.8, 0.0, 13.54], [3.89, 2.81, 13.69], [0.09, 2.81, 15.58], [2.54, 3.58, 15.73], [7.6, 0.0, 15.73], [2.45, 6.15, 15.88], [3.72, 2.56, 17.78], [3.8, 0.0, 17.93], [6.34, 3.58, 17.93], [-1.17, 6.39, 18.08], [2.63, 6.39, 19.97], [7.6, 0.0, 20.12], [2.54, 3.58, 20.12], [-0.08, 2.56, 20.27], [-1.35, 6.15, 22.17], [6.34, 3.58, 22.32], [3.8, 0.0, 22.32], [3.89, 2.81, 22.47], [0.07, 2.97, 24.48], [2.57, 3.54, 24.56], [7.44, 0.24, 24.26], [2.5, 6.13, 24.65], [3.82, 2.58, 26.61], [3.72, 0.08, 26.54], [-1.07, 3.55, 27.14], [-1.12, 6.3, 26.22], [1.06, 6.21, 29.13], [5.45, 5.93, 28.44], [4.13, 3.84, 29.2], [0.04, 1.33, 29.13], [0.77, 2.44, 44.26], [2.46, 1.24, 44.49], [-0.29, 0.94, 43.61], [-1.08, 6.98, 43.42], [2.96, 1.95, 42.55], [0.35, 1.84, 41.7], [1.94, 4.08, 40.79], [3.54, 2.76, 40.59], [0.87, 2.58, 39.79], [2.49, 1.28, 39.57], [-0.15, 1.13, 38.67], [1.45, 3.38, 37.87], [2.18, 0.84, 36.97], [0.45, 1.97, 36.72], [1.99, 4.15, 35.94], [3.63, 2.88, 35.7], [0.95, 2.69, 34.83], [1.7, 0.18, 34.06], [3.21, 2.29, 32.98], [1.6, 3.61, 32.87], [2.12, 0.78, 32.01], [0.48, 2.05, 32.15], [1.93, 4.15, 30.92], [2.72, 1.62, 30.27], [4.15, 0.05, 44.26], [3.31, 6.02, 44.49], [0.56, 5.72, 43.61], [2.29, 4.59, 43.42], [3.81, 6.73, 42.55], [1.2, 6.62, 41.7], [5.31, 1.69, 40.79], [6.91, 0.37, 40.59], [4.25, 0.19, 39.79], [3.34, 6.05, 39.57], [0.69, 5.91, 38.67], [4.83, 0.99, 37.87], [3.03, 5.62, 36.97], [1.3, 6.74, 36.72], [5.37, 1.76, 35.94], [7.0, 0.49, 35.7], [4.33, 0.31, 34.84], [2.57, 4.95, 34.07], [4.07, 7.08, 33.06], [4.99, 1.21, 32.82], [2.98, 5.56, 32.05], [1.33, 6.82, 32.17], [5.31, 1.72, 30.85], [3.63, 6.43, 30.32], [5.0, 4.83, 44.26], [-0.91, 3.63, 44.49], [3.94, 3.33, 43.61], [5.67, 2.2, 43.42], [-0.41, 4.34, 42.55], [4.57, 4.23, 41.7], [-1.44, 6.47, 40.79], [0.16, 5.15, 40.59], [5.1, 4.96, 39.79], [-0.89, 3.66, 39.57], [4.07, 3.52, 38.67], [-1.92, 5.77, 37.87], [6.41, 3.23, 36.97], [4.67, 4.36, 36.72], [-1.38, 6.54, 35.94], [0.25, 5.27, 35.7], [5.18, 5.08, 34.83], [5.93, 2.54, 34.04], [-0.19, 4.65, 33.0], [-1.78, 5.98, 32.88], [6.37, 3.18, 31.9], [4.72, 4.4, 32.16], [-1.36, 6.46, 30.9], [-0.66, 4.09, 30.12]], "relaxed_positions_A": [[-0.02, 2.8, 6.82], [2.16, 3.86, 7.63], [7.07, 0.18, 7.64], [2.29, 6.18, 6.71], [3.76, 2.51, 9.04], [1.48, 7.07, 8.97], [-1.27, 3.65, 9.17], [-1.06, 6.42, 9.34], [2.63, 6.36, 11.19], [-2.52, 7.16, 11.33], [2.54, 3.55, 11.34], [-0.08, 2.56, 11.49], [-1.35, 6.15, 13.39], [6.34, 3.58, 13.54], [3.8, 0.0, 13.54], [3.89, 2.81, 13.69], [0.09, 2.81, 15.58], [2.54, 3.58, 15.73], [7.6, 0.0, 15.73], [2.45, 6.15, 15.88], [3.72, 2.56, 17.78], [3.8, 0.0, 17.93], [6.34, 3.58, 17.93], [-1.17, 6.39, 18.08], [2.63, 6.39, 19.97], [7.6, 0.0, 20.12], [2.54, 3.58, 20.12], [-0.08, 2.56, 20.27], [-1.35, 6.15, 22.17], [6.34, 3.58, 22.32], [3.8, 0.0, 22.32], [3.89, 2.81, 22.47], [0.05, 2.94, 24.49], [2.54, 3.57, 24.5], [7.46, 0.21, 24.28], [2.47, 6.14, 24.67], [3.85, 2.62, 26.52], [3.65, 0.13, 26.49], [-1.04, 3.54, 27.16], [-1.17, 6.32, 26.34], [1.08, 6.2, 29.18], [5.47, 5.82, 28.62], [4.05, 3.69, 29.15], [0.03, 1.23, 29.27], [0.67, 2.25, 44.37], [2.36, 1.06, 44.59], [-0.39, 0.76, 43.72], [-1.19, 6.79, 43.52], [2.86, 1.76, 42.65], [0.25, 1.65, 41.8], [1.83, 3.89, 40.89], [3.44, 2.58, 40.69], [0.77, 2.39, 39.89], [2.38, 1.09, 39.67], [-0.26, 0.94, 38.77], [1.35, 3.19, 37.97], [2.08, 0.66, 37.07], [0.34, 1.78, 36.83], [1.89, 3.97, 36.04], [3.52, 2.7, 35.8], [0.87, 2.5, 34.93], [1.62, 0.02, 34.13], [3.21, 2.24, 33.19], [1.47, 3.37, 32.97], [2.16, 0.78, 32.19], [0.36, 1.86, 32.07], [1.94, 4.06, 31.06], [2.7, 1.54, 30.41], [4.05, -0.14, 44.37], [3.21, 5.84, 44.59], [0.46, 5.54, 43.72], [2.19, 4.4, 43.52], [3.71, 6.54, 42.65], [1.09, 6.43, 41.8], [5.21, 1.5, 40.89], [6.81, 0.19, 40.69], [4.15, -0.0, 39.89], [3.23, 5.87, 39.67], [0.59, 5.72, 38.77], [4.72, 0.81, 37.97], [2.93, 5.43, 37.07], [1.19, 6.56, 36.83], [5.26, 1.58, 36.04], [6.9, 0.31, 35.8], [4.22, 0.14, 34.93], [2.44, 4.8, 34.13], [4.04, 7.02, 33.17], [4.84, 0.98, 32.92], [2.98, 5.5, 32.19], [1.23, 6.59, 32.05], [5.26, 1.63, 30.95], [3.58, 6.26, 30.4], [4.9, 4.64, 44.37], [-1.02, 3.45, 44.59], [3.83, 3.15, 43.72], [5.57, 2.01, 43.52], [-0.51, 4.15, 42.65], [4.47, 4.04, 41.8], [-1.54, 6.28, 40.89], [0.06, 4.97, 40.69], [5.0, 4.78, 39.89], [-0.99, 3.48, 39.67], [3.97, 3.33, 38.77], [-2.03, 5.58, 37.97], [6.31, 3.04, 37.07], [4.57, 4.17, 36.83], [-1.49, 6.35, 36.04], [0.15, 5.09, 35.8], [5.08, 4.89, 34.91], [5.84, 2.35, 34.11], [-0.22, 4.55, 33.13], [-1.92, 5.75, 33.02], [6.32, 3.09, 32.0], [4.61, 4.22, 32.07], [-1.38, 6.42, 31.14], [-0.73, 4.06, 30.23]], "largest_force_eV_per_A": 0.068}, "notes_on_the_results": {"known_limit": "The crystals have begun to react or mix, which the values include, where atoms have lost at least half of their shortest bonds to their own crystal and are bonded to the other: 1 In of CuInTe₂ (from Te to Mo). Against measurements of liquid metals on crystals with a gap, this method's works of separation did worse than predicting no change. They are those of ideal, clean faces, and can be many times the measured ones, above all on diamond, SiC and nitrides. Where a line on other endings gives only their values, their warnings weren't printed. Such an ending may have a field, charge in its bands, next to no gap or rearranged atoms, as about half of those in a test of junctions did. Our DFT code often warns that a k-mesh, which is shifted off Γ, lacks the crystal's symmetry. For 107 bulk crystals with that warning, the HSE06 gaps were within 0.1 eV of VASP's. Its effect on the slabs is untested.", "warnings": ["The Fermi level has reached r²SCAN's own valence band, whose carriers hold it back, so the barriers are less sure. The edges are read just behind the relaxed atoms.", "The interface has rearranged, moving an atom of Te in CuInTe₂ by 1.6 Å. The work includes that, and another search could end elsewhere."]}, "run_times": ["structure search with the learned potential PET-MAD and D3 (116 atoms): 330 s on 16 vCPUs (AMD EPYC).", "r²SCAN+rVV10 potentials and edges of a bulk crystal in our DFT code (8 atoms): 7 s on 16 vCPUs (AMD EPYC).", "HSE06 band edges of a bulk crystal in our DFT code (8 atoms): 14 s on 16 vCPUs (AMD EPYC).", "r²SCAN+rVV10 relaxation of a slab in our DFT code, 5 runs (44 to 116 atoms): 48 to 816 s each on 16 vCPUs (AMD EPYC, Intel Xeon).", "r²SCAN+rVV10 single point of a slab in our DFT code, 2 runs (116 atoms): 267 to 441 s each on 60 vCPUs (AMD EPYC).", "r²SCAN+rVV10 single point of a slab in our DFT code, 3 runs (44 to 72 atoms): 92 to 129 s each on 16 vCPUs (AMD EPYC, Intel Xeon)."]}